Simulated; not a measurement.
{"material": "P-6m2 MoP(10-11) on R-3m KBiS₂(10-14)", "family": "metals on semiconductors and insulators", "design": {"substrate": "KBiS2", "film": "MoP", "fit": 1}, "method": "One abrupt interface between two stoichiometric slabs in vacuum, at 0 K, with the film strained to the substrate. Indices are on the axes of each space group's standard setting. Each crystal was relaxed beforehand in r²SCAN+rVV10 in VASP. The learned potential PET-MAD ranked its faces and endings, and with D3 chose the arrangement, and but for magnetic metals and some other magnets set the film's thinning and inner displacements and each slab's far face, which DFT holds as they are. r²SCAN+rVV10 in our DFT code (PAW, 480 eV, dipole correction) relaxed up to 6 Å on each side of the interface, and the same atoms of each slab alone, for up to three pairs of endings. The values are those of the pair with the highest work of separation less the cost of its two cuts, which is the potential's less what the bare slabs gain in DFT. Band edges are those of the unstrained bulk crystals in HSE06, plus any spin–orbit shift, lined up by the atoms' potentials in each slab's middle, and followed to the interface along any field there. The spin–orbit shifts of KBiS₂ are HSE06's own, on that build. They're how far the whole zone's edges move, against the mean potential, when the coupling is turned on.", "check_against_measurements": {"summary": "The barriers were compared with published measurements on 249 pairs, whatever face was measured and with a pair's two barriers related by its measured gap, and were 0.45 eV off for electrons and 0.53 for holes (root mean square), with the largest misses on wide gaps. Their differences between two substrates under one metal beat predicting none, though for electrons only narrowly without the gaps of over 5 eV, but those between two metals on one substrate didn't: they were 0.44 eV off against 0.38, though 70% of those measured at 0.2 eV or more had the right sign. The works were compared with those of 62 pairs, mostly from liquid drops on ceramics or glass and then raised by 28% (the median by which the solid metals' calculated surface energies exceed their liquids' measured surface tensions), and were 0.76 J/m² too high on average, most of all on nitrides, SiC and diamond, and their differences were worse than predicting none (1.04 against 0.54 J/m²). The dipole is unchecked. Where two metals' barriers were calculated to differ by 0.65 eV or more, the measured difference was typically a third of that, so a ranking of metals is the calculation's, and may not hold in real contacts. The 25 electron barriers that were calculated at 0.6 eV or less, with 1.5 eV or more for holes, were 0.5 eV too low on average. About a fifth of the library was added after this comparison: most of its magnets, ordered alloys and semimetals, every crystal of over 24 atoms, and those with Pr, Nd or a noble gas. Eleven electron barriers with those metals, seven of them Cr's, were then 0.77 eV off, or 0.43 without Cr on BN, which was 2.2 eV too low. Three more were stopped unfinished.", "properties": {"electron barrier": {"bar": "missed, with an error in a change of substrate of 0.63 eV, against a bar of 0.40 and 1.31 for predicting no change", "least_change_taken_as_resolved": "0.65 eV"}, "hole barrier": {"bar": "missed, with an error in a change of substrate of 0.80 eV, against a bar of 0.40 and 1.71 for predicting no change", "least_change_taken_as_resolved": "0.8 eV"}}, "failed": {"a barrier's change between two metals on one substrate": "an error of 0.44 eV, against a bar of 0.40 and 0.38 for predicting no change", "work of separation": "an error in a change of 1.04 J/m², against a bar of 0.45 and 0.54 for predicting no change"}}, "known_limit": "Against measurements of liquid metals on crystals with a gap, this method's works of separation did worse than predicting no change. They are those of ideal, clean faces, and can be many times the measured ones, above all on diamond, SiC and nitrides. Our DFT code often warns that a k-mesh, which is shifted off Γ, lacks the crystal's symmetry. For 107 bulk crystals with that warning, the HSE06 gaps were within 0.1 eV of VASP's. Its effect on the slabs is untested.", "warnings": ["Nothing tests how far the two crystals would react in time, or whether this interface could be grown. Other faces, endings or oxygen contents can give very different values."], "caution": "Some of these results are doubtful; see the notes after them.", "substrate": {"formula": "KBiS2", "space_group": "R-3m", "lattice_lengths_A": [4.108, 4.108, 22.064], "face": "(10-14)", "cells_in_the_ending": 1, "outer_planes_before_relaxing": "KBiS₂, KBiS₂ at 3.1 Å", "on_the_relaxed_bare_face": "each element's outermost atom lies at a depth of 0.0 Å for K, 0.1 Å for S and 0.3 Å for Bi", "hse06_gap_eV": 1.55, "r2scan_rvv10_gap_without_spin_orbit_coupling_eV": 1.78, "spin_orbit_coupling_included": true, "bare_ionisation_energy_eV": 5.11, "bare_electron_affinity_eV": 3.56}, "film": {"formula": "MoP", "space_group": "P-6m2", "lattice_lengths_A": [3.229, 3.229, 3.18], "face": "(10-11)", "cells_in_the_ending": 1, "outer_planes_before_relaxing": "Mo, P at 0.4 Å, Mo at 2.1 Å, P at 2.5 Å", "on_the_relaxed_bare_face": "each element's outermost atom lies at a depth of 0.0 Å for Mo and 0.1 Å for P", "note": "The lattice lengths are the unstrained crystal's, and the bare levels the strained film's.", "bare_work_function_eV": 4.24}, "fit": "8 cells of MoP(10-11) on 3 of KBiS₂(10-14), with [11-2-3] along [20-2-1], in 107.9 Å² and 180 atoms; the film is strained by +2.1% and −3.5% in the plane and +0.6% along its normal", "values": {"electron_barrier_eV": null, "hole_barrier_eV": null, "work_of_separation_J_per_m2": 1.43, "shortest_distance_across_A": 2.4, "interface_dipole_eV": null}, "standard_errors": {"electron_barrier_eV": null, "hole_barrier_eV": null, "interface_dipole_eV": null}, "definitions": {"electron_barrier_eV": "The substrate's conduction edge less the Fermi level.", "hole_barrier_eV": "The Fermi level less the substrate's valence edge.", "work_of_separation_J_per_m2": "The energy to part the interface into two relaxed slabs, with the film still strained.", "shortest_distance_across_A": "The shortest distance between an atom of the substrate and one of the film.", "interface_dipole_eV": "How far joining raises the film's levels against the substrate's, from where a common vacuum level puts them.", "standard_errors": "Rough allowances for tied endings, a field in a slab, charge in r²SCAN's bands or a semimetal's gap on the k-mesh. They aren't statistical, and leave out the method's own error."}, "search": ["the learned potential PET-MAD, with D3's dispersion, relaxed 32 placings, and has a work of separation of 1.54 J/m² for this one", "KBiS₂ ends, before relaxing and in one cell of its face, in KBiS₂, KBiS₂ at 3.1 Å", "MoP ends, before relaxing and in one cell of its face, in Mo, P at 0.4 Å, Mo at 2.1 Å, P at 2.5 Å"], "other_endings": [], "bonding": "shortest distance across 2.40 Å (Mo–S, the film's atom first); contacts within 1.17 times their covalent radii and 0.7 Å of both atoms' shortest: Mo–S 9.3 per nm² at 2.40–2.61 Å, P–Bi 2.8 per nm² at 2.67–2.94 Å, Mo–Bi 5.6 per nm² at 2.90–3.19 Å, P–K 1.9 per nm² at 3.47–3.51 Å", "structure": {"cell_A": [[0.0, 8.752, 0.0], [-12.324, 0.0, 0.0], [0.0, 0.0, 46.08]], "symbols": "S K Bi S S K Bi S S K Bi S S K Bi S S K Bi S S K Bi S S K Bi S S K Bi S S K Bi S S K Bi S S K Bi S S K Bi S S K Bi S S K Bi S S K Bi S S K Bi S S K Bi S S K Bi S S K Bi S S K Bi S S K Bi S P Mo P Mo P Mo P Mo P Mo P Mo P Mo P Mo P Mo P Mo P Mo P Mo P Mo P Mo P Mo P Mo P Mo P Mo P Mo P Mo P Mo P Mo P Mo P Mo P Mo P Mo P Mo P Mo P Mo P Mo P Mo P Mo P Mo P Mo P Mo P Mo P Mo P Mo P Mo P Mo P Mo P Mo P Mo P Mo P Mo P Mo P Mo P Mo", "substrate_atoms": 84, "positions_from_the_learned_potential_A": [[-6.16, 8.37, 7.23], [-4.1, 5.93, 7.12], [-4.11, 1.42, 7.42], [-6.16, 3.55, 7.47], [-4.11, 1.49, 10.03], [-6.16, 7.83, 10.28], [-6.16, 3.57, 10.15], [-4.11, 5.46, 10.37], [-6.16, 3.45, 13.13], [-4.11, 1.04, 13.27], [-4.11, 5.41, 13.27], [-6.16, 7.38, 13.41], [-4.11, 5.38, 16.12], [-6.16, 2.97, 16.26], [-6.16, 7.34, 16.26], [-4.11, 0.56, 16.4], [-6.16, 7.31, 19.11], [-4.11, 4.9, 19.25], [-4.11, 0.52, 19.25], [-6.16, 2.49, 19.39], [-4.15, 0.46, 21.98], [-6.18, 6.85, 22.54], [-6.2, 2.6, 22.02], [-4.1, 4.4, 22.35], [-5.84, 3.29, 26.22], [-8.05, 0.97, 25.26], [-8.18, 5.44, 26.15], [-5.78, 7.89, 26.18], [-2.05, 8.37, 7.23], [-12.32, 5.93, 7.12], [-0.0, 1.42, 7.42], [-2.05, 3.55, 7.47], [-12.32, 1.49, 10.03], [-2.05, 7.83, 10.28], [-2.05, 3.57, 10.15], [-12.32, 5.46, 10.37], [-2.05, 3.45, 13.13], [-0.0, 1.04, 13.27], [-0.0, 5.41, 13.27], [-2.05, 7.38, 13.41], [-0.0, 5.38, 16.12], [-2.05, 2.97, 16.26], [-2.05, 7.34, 16.26], [-0.0, 0.56, 16.4], [-2.05, 7.31, 19.11], [-0.0, 4.9, 19.25], [-0.0, 0.52, 19.25], [-2.05, 2.49, 19.39], [-12.32, 0.5, 21.99], [-2.08, 6.87, 22.33], [-1.98, 2.64, 21.99], [-0.03, 4.42, 22.24], [-2.35, 3.89, 26.3], [-3.95, 1.77, 24.72], [-3.89, 5.98, 25.73], [-2.47, 8.63, 26.31], [-10.27, 8.37, 7.23], [-8.21, 5.93, 7.12], [-8.22, 1.42, 7.42], [-10.27, 3.55, 7.47], [-8.21, 1.49, 10.03], [-10.27, 7.83, 10.28], [-10.27, 3.57, 10.15], [-8.21, 5.46, 10.37], [-10.27, 3.45, 13.13], [-8.22, 1.04, 13.27], [-8.22, 5.41, 13.27], [-10.27, 7.38, 13.41], [-8.22, 5.38, 16.12], [-10.27, 2.97, 16.26], [-10.27, 7.34, 16.26], [-8.22, 0.56, 16.4], [-10.27, 7.31, 19.11], [-8.22, 4.9, 19.25], [-8.22, 0.52, 19.25], [-10.27, 2.49, 19.39], [-8.23, 0.53, 22.07], [-10.24, 6.83, 22.38], [-10.24, 2.58, 22.09], [-8.21, 4.4, 22.27], [-10.45, 2.7, 25.76], [-0.0, 0.62, 24.98], [-11.84, 4.98, 25.73], [-10.38, 7.16, 25.59], [-10.7, 3.05, 38.96], [-11.63, 5.25, 38.44], [-9.86, 5.21, 36.81], [-10.75, 3.01, 36.43], [-8.99, 3.01, 34.7], [-9.89, 5.2, 34.34], [-11.2, 4.11, 32.58], [-9.02, 3.02, 32.25], [-10.34, 6.32, 30.46], [-11.24, 4.12, 30.13], [-9.42, 4.07, 28.36], [-7.25, 3.07, 28.15], [-1.45, 6.33, 38.96], [-2.39, 8.53, 38.44], [-0.62, 8.49, 36.81], [-1.51, 6.29, 36.43], [-12.07, 6.29, 34.7], [-0.64, 8.48, 34.34], [-1.95, 7.37, 32.6], [-12.1, 6.3, 32.24], [-1.09, 0.79, 30.54], [-1.96, 7.36, 30.15], [-0.19, 7.32, 28.24], [-10.3, 6.26, 28.01], [-10.7, 7.43, 38.96], [-11.63, 0.87, 38.44], [-9.86, 0.83, 36.81], [-10.75, 7.39, 36.43], [-8.99, 7.39, 34.7], [-9.89, 0.83, 34.34], [-11.2, 8.48, 32.57], [-9.02, 7.39, 32.24], [-10.34, 1.93, 30.51], [-11.23, 8.51, 30.09], [-9.39, 8.52, 28.18], [-7.24, 7.41, 28.1], [-1.45, 1.96, 38.96], [-2.39, 4.15, 38.44], [-0.62, 4.12, 36.81], [-1.51, 1.92, 36.43], [-12.07, 1.92, 34.7], [-0.64, 4.11, 34.34], [-1.96, 3.0, 32.6], [-12.1, 1.93, 32.24], [-1.08, 5.17, 30.5], [-1.99, 2.98, 30.16], [-0.2, 2.87, 28.36], [-10.33, 1.92, 28.09], [-4.53, 5.24, 38.96], [-5.47, 7.43, 38.44], [-3.7, 7.4, 36.81], [-4.59, 5.2, 36.43], [-2.83, 5.2, 34.7], [-3.72, 7.39, 34.34], [-5.03, 6.29, 32.6], [-2.86, 5.19, 32.24], [-4.15, 8.47, 30.49], [-5.04, 6.29, 30.14], [-3.26, 6.26, 28.38], [-1.13, 5.09, 28.1], [-4.53, 0.86, 38.96], [-5.47, 3.06, 38.44], [-3.7, 3.02, 36.81], [-4.59, 0.82, 36.43], [-2.83, 0.82, 34.7], [-3.72, 3.01, 34.34], [-5.03, 1.91, 32.6], [-2.85, 0.81, 32.25], [-4.16, 4.09, 30.47], [-5.06, 1.9, 30.16], [-3.34, 1.89, 28.39], [-1.21, 0.72, 28.18], [-7.62, 4.15, 38.96], [-8.55, 6.34, 38.44], [-6.78, 6.3, 36.81], [-7.67, 4.11, 36.43], [-5.91, 4.11, 34.7], [-6.81, 6.3, 34.34], [-8.12, 5.2, 32.6], [-5.93, 4.11, 32.24], [-7.25, 7.41, 30.51], [-8.16, 5.22, 30.17], [-6.36, 5.23, 28.41], [-4.21, 4.08, 27.98], [-7.62, 8.52, 38.96], [-8.55, 1.96, 38.44], [-6.78, 1.93, 36.81], [-7.67, 8.48, 36.43], [-5.91, 8.48, 34.7], [-6.81, 1.92, 34.34], [-8.12, 0.82, 32.59], [-5.93, 8.48, 32.24], [-7.24, 3.02, 30.53], [-8.17, 0.85, 30.13], [-6.41, 0.88, 28.35], [-4.22, 8.48, 28.04]], "relaxed_positions_A": [[-6.16, 8.37, 7.23], [-4.1, 5.93, 7.12], [-4.11, 1.42, 7.42], [-6.16, 3.55, 7.47], [-4.11, 1.49, 10.03], [-6.16, 7.83, 10.28], [-6.16, 3.57, 10.15], [-4.11, 5.46, 10.37], [-6.16, 3.45, 13.13], [-4.11, 1.04, 13.27], [-4.11, 5.41, 13.27], [-6.16, 7.38, 13.41], [-4.11, 5.38, 16.12], [-6.16, 2.97, 16.26], [-6.16, 7.34, 16.26], [-4.11, 0.56, 16.4], [-6.16, 7.31, 19.11], [-4.11, 4.9, 19.25], [-4.11, 0.52, 19.25], [-6.16, 2.49, 19.39], [-4.11, 0.43, 21.95], [-6.13, 6.83, 22.7], [-6.22, 2.59, 22.01], [-4.07, 4.37, 22.29], [-5.89, 3.43, 26.23], [-8.07, 0.91, 25.25], [-8.17, 5.44, 26.12], [-5.74, 7.86, 26.19], [-2.05, 8.37, 7.23], [-12.32, 5.93, 7.12], [-0.0, 1.42, 7.42], [-2.05, 3.55, 7.47], [-12.32, 1.49, 10.03], [-2.05, 7.83, 10.28], [-2.05, 3.57, 10.15], [-12.32, 5.46, 10.37], [-2.05, 3.45, 13.13], [0.0, 1.04, 13.27], [0.0, 5.41, 13.27], [-2.05, 7.38, 13.41], [0.0, 5.38, 16.12], [-2.05, 2.97, 16.26], [-2.05, 7.34, 16.26], [0.0, 0.56, 16.4], [-2.05, 7.31, 19.11], [0.0, 4.9, 19.25], [0.0, 0.52, 19.25], [-2.05, 2.49, 19.39], [-12.29, 0.47, 21.96], [-2.04, 6.85, 22.3], [-2.01, 2.6, 22.01], [-0.02, 4.37, 22.21], [-2.39, 3.71, 26.34], [-4.16, 1.76, 24.7], [-3.24, 6.02, 25.77], [-2.56, 8.8, 26.34], [-10.27, 8.37, 7.23], [-8.21, 5.93, 7.12], [-8.22, 1.42, 7.42], [-10.27, 3.55, 7.47], [-8.21, 1.49, 10.03], [-10.27, 7.83, 10.28], [-10.27, 3.57, 10.15], [-8.21, 5.46, 10.37], [-10.27, 3.45, 13.13], [-8.22, 1.04, 13.27], [-8.22, 5.41, 13.27], [-10.27, 7.38, 13.41], [-8.22, 5.38, 16.12], [-10.27, 2.97, 16.26], [-10.27, 7.34, 16.26], [-8.22, 0.56, 16.4], [-10.27, 7.31, 19.11], [-8.22, 4.9, 19.25], [-8.22, 0.52, 19.25], [-10.27, 2.49, 19.39], [-8.21, 0.51, 22.04], [-10.23, 6.82, 22.43], [-10.26, 2.55, 22.13], [-8.2, 4.38, 22.25], [-10.45, 2.66, 25.69], [-0.06, 0.6, 24.99], [-11.77, 5.03, 25.76], [-10.36, 7.27, 25.59], [-10.7, 3.05, 38.98], [-11.63, 5.24, 38.46], [-9.86, 5.21, 36.83], [-10.75, 3.01, 36.45], [-8.99, 3.01, 34.72], [-9.89, 5.2, 34.36], [-11.21, 4.14, 32.59], [-9.05, 3.03, 32.26], [-10.37, 6.35, 30.47], [-11.26, 4.14, 30.12], [-9.46, 4.1, 28.33], [-7.32, 3.08, 28.14], [-1.45, 6.33, 38.98], [-2.39, 8.53, 38.46], [-0.61, 8.49, 36.83], [-1.51, 6.29, 36.45], [-12.07, 6.29, 34.72], [-0.64, 8.48, 34.36], [-1.96, 7.39, 32.62], [-12.12, 6.32, 32.24], [-1.11, 0.84, 30.58], [-1.98, 7.39, 30.15], [-0.23, 7.36, 28.26], [-10.32, 6.29, 28.01], [-10.7, 7.43, 38.98], [-11.63, 0.87, 38.46], [-9.86, 0.83, 36.83], [-10.75, 7.39, 36.45], [-8.99, 7.39, 34.72], [-9.89, 0.82, 34.36], [-11.2, 8.51, 32.59], [-9.04, 7.41, 32.26], [-10.36, 1.97, 30.51], [-11.26, 8.52, 30.09], [-9.43, 8.54, 28.25], [-7.26, 7.41, 28.11], [-1.45, 1.96, 38.98], [-2.39, 4.15, 38.46], [-0.61, 4.11, 36.83], [-1.51, 1.92, 36.45], [-12.07, 1.92, 34.72], [-0.64, 4.11, 34.36], [-1.96, 3.03, 32.62], [-12.11, 1.94, 32.26], [-1.1, 5.21, 30.5], [-2.0, 3.03, 30.19], [-0.25, 2.91, 28.37], [-10.37, 1.96, 28.05], [-4.53, 5.24, 38.98], [-5.47, 7.43, 38.46], [-3.7, 7.4, 36.83], [-4.59, 5.2, 36.45], [-2.83, 5.2, 34.72], [-3.72, 7.39, 34.36], [-5.04, 6.3, 32.61], [-2.87, 5.21, 32.26], [-4.18, 8.51, 30.53], [-5.08, 6.31, 30.17], [-3.33, 6.3, 28.42], [-1.21, 5.12, 28.06], [-4.53, 0.86, 38.98], [-5.47, 3.06, 38.46], [-3.7, 3.02, 36.83], [-4.59, 0.82, 36.45], [-2.83, 0.82, 34.72], [-3.72, 3.01, 34.36], [-5.05, 1.93, 32.62], [-2.87, 0.83, 32.27], [-4.18, 4.11, 30.51], [-5.11, 1.93, 30.18], [-3.36, 1.91, 28.45], [-1.24, 0.76, 28.22], [-7.61, 4.14, 38.98], [-8.55, 6.34, 38.46], [-6.78, 6.3, 36.83], [-7.67, 4.1, 36.45], [-5.91, 4.11, 34.72], [-6.8, 6.29, 34.36], [-8.13, 5.22, 32.61], [-5.95, 4.12, 32.26], [-7.28, 7.43, 30.54], [-8.21, 5.25, 30.15], [-6.39, 5.23, 28.45], [-4.23, 4.08, 28.0], [-7.61, 8.52, 38.98], [-8.55, 1.96, 38.46], [-6.78, 1.93, 36.83], [-7.67, 8.48, 36.45], [-5.91, 8.48, 34.72], [-6.8, 1.92, 34.36], [-8.13, 0.84, 32.61], [-5.95, 8.49, 32.26], [-7.28, 3.05, 30.54], [-8.2, 0.87, 30.14], [-6.45, 0.88, 28.37], [-4.28, 8.51, 28.04]], "largest_force_eV_per_A": 0.072}, "notes_on_the_results": {"warnings": ["The Fermi level has reached r²SCAN's own conduction band, whose carriers hold it back, so the barriers are less sure. The edges are read just behind the relaxed atoms.", "The joined cell has rearranged, moving an atom of S in KBiS₂ by 2.7 Å, and another search could end elsewhere.", "The comparison with measurements had no search of the whole zone, and took every spin–orbit shift from r²SCAN, so it doesn't test how the edges of KBiS₂ are found here."], "why_null": "Values of electron_barrier_eV, hole_barrier_eV and interface_dipole_eV that aren't known to be sound are left out."}, "run_times": ["structure search with the learned potential PET-MAD and D3 (180 atoms): 214 s on 16 vCPUs (Intel Xeon).", "r²SCAN+rVV10 potentials and edges of a bulk crystal in our DFT code (4 atoms): 5 s on 16 vCPUs (AMD EPYC).", "HSE06 band edges of a bulk crystal in our DFT code (4 atoms): 7 s on 16 vCPUs (AMD EPYC).", "r²SCAN+rVV10 relaxation of a slab in our DFT code, 3 runs (84 to 180 atoms): 44 to 1,202 s each on 16 vCPUs (AMD EPYC, Intel Xeon).", "r²SCAN+rVV10 single point of a slab in our DFT code (180 atoms): 313 s on 60 vCPUs (Intel Xeon).", "r²SCAN+rVV10 single point of a slab in our DFT code, 2 runs (84 to 96 atoms): 55 to 74 s each on 16 vCPUs (AMD EPYC, Intel Xeon).", "HSE06 band edges of KBiS₂, at listed points and over the zone, in our DFT code (4 atoms): 15 s on 16 vCPUs (AMD EPYC).", "HSE06 band edges of KBiS₂ over the zone, without and with spin–orbit coupling, each started from r²SCAN, in our DFT code (4 atoms): 42 s on 16 vCPUs (Intel Xeon)."]}